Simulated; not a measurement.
{"formula": "ZrNiGe", "space_group": "F-43m", "property": "phonon spectrum", "method": {"name": "harmonic phonons by finite displacements in r²SCAN", "program": "The DFT code for the forces and phonopy 4.13 for the interpolation, with our own scripts for the force constants and sums", "known_error": "In our tests of r²SCAN on insulators without moments, the highest optical frequency at Γ, without any longitudinal shift, was typically 1.3% from the measured one (91 crystals) and the entropy at 298 K 1.2% (62), with nine in ten within about 6 and 4%, but one soft polar mode was 30% too low."}, "notes": ["The force constants are from frozen waves at 8 distinct wavevectors, on a superlattice that is at least 16 Å across.", "The LO–TO splitting is from Born charges and ε∞ found by perturbation theory with r²SCAN.", "The optical frequencies at Γ are without the shift of the longitudinal modes.", "The sums over the modes are given whether or not the crystal survives to each temperature, and leave out anharmonicity and thermal expansion.", "An instability between the calculated wavevectors could be missed, as could a weak one to a uniform strain.", "The Debye temperature is that of a Debye spectrum with the same mean frequency, and can lie far from the usual one, which rests on the sound waves.", "The dispersion's lines are in the reciprocal axes of the conventional cell, and run from Γ up to the wave that doubles the primitive cell. A point with * is interpolated, which is least sure for the lowest branches, and can make a real mode imaginary. At ζ = 0 the longitudinal modes have their shift for that direction.", "The remaining notes are on the crystal's structure and ground state.", "In an intermetallic compound, boride, carbide or silicide of a transition metal, the gap in r²SCAN can be too wide as well as too narrow."], "structure": {"cell": {"a": 5.856}, "sites": [["Zr", "4a", 0, 0, 0], ["Ni", "4c", 0.25, 0.25, 0.25], ["Ge", "4b", 0.5, 0.5, 0.5]], "relaxed_in": "r²SCAN", "starting_structure": "a guess, made by putting other elements into another crystal's structure, and relaxing or resizing it with learned potentials"}, "values": {"has_imaginary_modes": false, "highest_frequency_cm-1": 279, "optical_frequencies_at_gamma_cm-1": [215, 215, 215, 249, 249, 249], "highest_longitudinal_frequency_at_gamma_cm-1": 279, "frequencies_at_zone_boundary_cm-1": {"L": [130, 130, 188, 188, 192, 231, 236, 244, 244], "X": [133, 137, 137, 184, 184, 239, 251, 251, 253]}, "dispersion_cm-1": {"(ζ, 0, 0)": {"ζ = 0": [0, 0, 0, 215, 215, 217, 249, 249, 279], "ζ = 1/4*": [47, 47, 84, 209, 213, 213, 250, 250, 277], "ζ = 1/2": [89, 89, 153, 187, 206, 206, 251, 251, 273], "ζ = 3/4*": [121, 121, 149, 194, 194, 212, 251, 251, 265], "ζ = 1": [133, 137, 137, 184, 184, 239, 251, 251, 253]}, "(ζ, ζ, 0)": {"ζ = 0": [0, 0, 0, 215, 215, 217, 249, 249, 279], "ζ = 1/4*": [67, 68, 115, 204, 210, 216, 246, 249, 275], "ζ = 1/2": [118, 125, 179, 189, 198, 212, 239, 244, 263], "ζ = 3/4*": [132, 146, 155, 177, 197, 231, 242, 248, 254], "ζ = 1": [133, 137, 137, 184, 184, 239, 251, 251, 253]}, "(ζ, ζ, ζ)": {"ζ = 0": [0, 0, 0, 215, 215, 217, 249, 249, 279], "ζ = 1/8*": [42, 42, 73, 214, 214, 214, 248, 248, 278], "ζ = 1/4": [82, 82, 138, 207, 208, 208, 246, 246, 273], "ζ = 3/8*": [115, 115, 186, 197, 197, 204, 244, 244, 259], "ζ = 1/2": [130, 130, 188, 188, 192, 231, 236, 244, 244]}}, "density_of_states": {"bin_width_cm-1": 20, "percent_of_modes": [0, 0, 1, 1, 2, 4, 13, 5, 7, 15, 14, 9, 24, 5]}, "mean_frequency_cm-1": 195, "mean_frequency_by_element_cm-1": {"Zr": 189, "Ni": 210, "Ge": 186}, "debye_temperature_of_the_mean_frequency_K": 374, "widest_gap_cm-1": 0, "zero_point_energy_meV_per_atom": 36.2, "vibrational_free_energy_meV_per_atom": {"50 K": 36, "100 K": 34, "200 K": 20, "298 K": -5, "600 K": -124, "1000 K": -340}, "vibrational_entropy_J_per_K_mol_atoms": {"50 K": 1.4, "100 K": 7.4, "200 K": 19.7, "298 K": 28.6, "600 K": 45.3, "1000 K": 57.9}, "isochoric_heat_capacity_J_per_K_mol_atoms": {"50 K": 4.1, "100 K": 13.6, "200 K": 21.1, "298 K": 23.1, "600 K": 24.5, "1000 K": 24.8}, "isochoric_specific_heat_at_298_K_J_per_g_K": 0.311, "mean_on_site_force_constant_N_per_m": {"Zr": 210, "Ni": 161, "Ge": 157}, "rms_displacement_along_one_axis_at_298_K_Å": {"Zr": 0.061, "Ni": 0.066, "Ge": 0.065}, "rms_displacement_along_one_axis_at_0_K_Å": {"Zr": 0.033, "Ni": 0.039, "Ge": 0.037}}, "ground_state": {"method": "r²SCAN", "program": "dft", "energy_above_hull_meV_per_atom": 0, "magnetic_order": "none"}, "notes_on_the_results": {"notes": ["The zone's boundary is listed only where a wave doubles the cell. The softest mode there has 46% of its kinetic energy on Zr, 41% on Ni and 13% on Ge, and moves the atoms mostly across the wavevector. Ni moves furthest.", "The spectrum has no gap wider than 6 cm⁻¹."]}, "run_times": {"this_property": ["r²SCAN single point, 8 runs: from 5 s (3 atoms, 1,024 k-points) to 47 s (6 atoms, 512 k-points) on 4 vCPUs, summing to 4.2 min.", "r²SCAN single point, 16 runs (12 atoms, 256 k-points): 19 to 28 s each on 16 vCPUs (AMD EPYC), summing to 6.0 min.", "r²SCAN DFPT permittivity and Born charges with their ground state (3 atoms, 432 k-points, further k-points of its own for the field's response): 10 s on 4 vCPUs (AMD EPYC).", "phonopy, phonon spectrum and thermal properties from given force constants (3 atoms): 2 s on 4 vCPUs (AMD EPYC).", "phonopy, phonon density of states from given force constants (3 atoms): 2 s on 4 vCPUs (AMD EPYC).", "phonopy, phonon dispersion from given force constants (3 atoms): 2 s on 4 vCPUs (AMD EPYC).", "Together these used 1.9 vCPU-hours."]}}